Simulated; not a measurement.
{"material": "Pm-3n W(111) on P4/ncc Sr₃SiO₅(101)", "family": "metals on semiconductors and insulators", "design": {"substrate": "Sr3SiO5", "film": "W Pm-3n", "fit": 1}, "method": "One abrupt interface between two stoichiometric slabs in vacuum, at 0 K, with the film strained to the substrate. Indices are on the axes of each space group's standard setting. Each crystal was relaxed beforehand in r²SCAN+rVV10 in VASP. The learned potential PET-MAD ranked its faces and endings, and with D3 chose the arrangement, and but for magnetic metals and some other magnets set the film's thinning and inner displacements and each slab's far face, which DFT holds as they are. r²SCAN+rVV10 in our DFT code (PAW, 480 eV, dipole correction) relaxed up to 6 Å on each side of the interface, and the same atoms of each slab alone, for up to three pairs of endings. The values are those of the pair with the highest work of separation less the cost of its two cuts, which is the potential's less what the bare slabs gain in DFT. Band edges are those of the unstrained bulk crystals in HSE06, plus any spin–orbit shift from r²SCAN in VASP, lined up by the atoms' potentials in each slab's middle, and followed to the interface along any field there.", "check_against_measurements": {"summary": "The barriers were compared with published measurements on 249 pairs, whatever face was measured and with a pair's two barriers related by its measured gap, and were 0.45 eV off for electrons and 0.53 for holes (root mean square), with the largest misses on wide gaps. Their differences between two substrates under one metal beat predicting none, though for electrons only narrowly without the gaps of over 5 eV, but those between two metals on one substrate didn't: they were 0.44 eV off against 0.38, though 70% of those measured at 0.2 eV or more had the right sign. The works were compared with those of 62 pairs, mostly from liquid drops on ceramics or glass and then raised by 28% (the median by which the solid metals' calculated surface energies exceed their liquids' measured surface tensions), and were 0.76 J/m² too high on average, most of all on nitrides, SiC and diamond, and their differences were worse than predicting none (1.04 against 0.54 J/m²). The dipole is unchecked. Where two metals' barriers were calculated to differ by 0.65 eV or more, the measured difference was typically a third of that, so a ranking of metals is the calculation's, and may not hold in real contacts. The 25 electron barriers that were calculated at 0.6 eV or less, with 1.5 eV or more for holes, were 0.5 eV too low on average. About a fifth of the library was added after this comparison: most of its magnets, ordered alloys and semimetals, every crystal of over 24 atoms, and those with Pr, Nd or a noble gas. Eleven electron barriers with those metals, seven of them Cr's, were then 0.77 eV off, or 0.43 without Cr on BN, which was 2.2 eV too low. Three more were stopped unfinished.", "properties": {"electron barrier": {"bar": "missed, with an error in a change of substrate of 0.63 eV, against a bar of 0.40 and 1.31 for predicting no change", "least_change_taken_as_resolved": "0.65 eV"}, "hole barrier": {"bar": "missed, with an error in a change of substrate of 0.80 eV, against a bar of 0.40 and 1.71 for predicting no change", "least_change_taken_as_resolved": "0.8 eV"}}, "failed": {"a barrier's change between two metals on one substrate": "an error of 0.44 eV, against a bar of 0.40 and 0.38 for predicting no change", "work of separation": "an error in a change of 1.04 J/m², against a bar of 0.45 and 0.54 for predicting no change"}}, "known_limit": "Against measurements of liquid metals on crystals with a gap, this method's works of separation did worse than predicting no change. They are those of ideal, clean faces, and can be many times the measured ones, above all on diamond, SiC and nitrides.", "warnings": ["Only those faces of Sr₃SiO₅ that have small cells were tried, so it may have one of lower energy.", "Nothing tests how far the two crystals would react in time, or whether this interface could be grown. Other faces, endings or oxygen contents can give very different values."], "caution": "Some of these results are doubtful; see the notes after them.", "substrate": {"formula": "Sr3SiO5", "space_group": "P4/ncc", "lattice_lengths_A": [6.902, 6.902, 10.787], "face": "(101)", "cells_in_the_ending": 1, "outer_planes_before_relaxing": "O₃, Sr₂O at 1.1 Å, Sr₂Si₂O₂ at 1.4 Å, Sr₂O at 1.8 Å (the cut goes through a plane of O₄, and leaves it partly filled, with O₃)", "on_the_relaxed_bare_face": "each element's outermost atom lies at a depth of 0.0 Å for O, 0.5 Å for Sr and 1.0 Å for Si", "hse06_gap_eV": 5.61, "r2scan_rvv10_gap_without_spin_orbit_coupling_eV": 4.64, "spin_orbit_coupling_included": true, "bare_ionisation_energy_eV": 5.8, "bare_electron_affinity_eV": 0.19}, "film": {"formula": "W", "space_group": "Pm-3n", "lattice_lengths_A": [5.037, 5.037, 5.037], "face": "(111)", "cells_in_the_ending": 1, "outer_planes_before_relaxing": "W₃, W at 0.7 Å, W₃ at 1.5 Å, W at 2.2 Å", "note": "The lattice lengths are the unstrained crystal's, and the bare levels the strained film's.", "bare_work_function_eV": 4.47}, "fit": "2 cells of W(111) on 1 of Sr₃SiO₅(101), with [10-1] along [010], in 88.4 Å² and 190 atoms; the film is strained by +3.8% and −3.1% in the plane and −0.1% along its normal", "values": {"electron_barrier_eV": 1.8, "hole_barrier_eV": 3.81, "work_of_separation_J_per_m2": 2.32, "shortest_distance_across_A": 1.89, "interface_dipole_eV": 2.48}, "standard_errors": {"work_of_separation_J_per_m2": 0.03, "electron_barrier_eV": 0.01, "hole_barrier_eV": 0.01, "interface_dipole_eV": 0.04, "shortest_distance_across_A": 0.06}, "definitions": {"electron_barrier_eV": "The substrate's conduction edge less the Fermi level.", "hole_barrier_eV": "The Fermi level less the substrate's valence edge.", "work_of_separation_J_per_m2": "The energy to part the interface into two relaxed slabs, with the film still strained.", "shortest_distance_across_A": "The shortest distance between an atom of the substrate and one of the film.", "interface_dipole_eV": "How far joining raises the film's levels against the substrate's, from where a common vacuum level puts them.", "standard_errors": "Rough allowances for tied endings, a field in a slab, charge in r²SCAN's bands or a semimetal's gap on the k-mesh. They aren't statistical, and leave out the method's own error."}, "search": ["the learned potential PET-MAD, with D3's dispersion, relaxed 128 placings of 4 pairs of endings, and has a work of separation of 2.36 J/m² for this one", "Sr₃SiO₅ ends, before relaxing and in one cell of its face, in O₃, Sr₂O at 1.1 Å, Sr₂Si₂O₂ at 1.4 Å, Sr₂O at 1.8 Å (the cut goes through a plane of O₄, and leaves it partly filled, with O₃)", "W ends, before relaxing and in one cell of its face, in W₃, W at 0.7 Å, W₃ at 1.5 Å, W at 2.2 Å"], "other_endings": ["in the same DFT with Sr₃SiO₅ ending in O₂, O at 0.5 Å, Sr₂O at 1.2 Å, Sr₂Si₂O₂ at 1.6 Å (the cut goes through a plane of O₄, and leaves it partly filled, with O₂), which ranks 0.01 J/m² behind: electron barrier 1.82 eV, hole barrier 3.79 eV, dipole +2.41 eV and work of separation 2.39 J/m², with a bare ionisation energy of 5.85 eV for Sr₃SiO₅ and W–O nearest across (its joined cell's furthest atom, of O, moved 1.15 Å)", "in the same DFT with W ending in W, W₃ at 0.7 Å, W at 1.5 Å, W₃ at 2.2 Å, which ranks 0.11 J/m² behind: electron barrier 2.15 eV, hole barrier 3.46 eV, dipole +2.00 eV and work of separation 2.21 J/m², with a bare work function of 4.33 eV for W and W–O nearest across (its joined cell's furthest atom, of O, moved 0.69 Å; less sure, for a rearranged bare slab)", "another pair of endings ties with the first, in this ranking or in the potential's alone, so its values could have come first"], "bonding": "shortest distance across 1.89 Å (W–O, the film's atom first); contacts within 1.17 times their covalent radii and 0.7 Å of both atoms' shortest: W–O 6.8 per nm² at 1.89–2.33 Å, W–Sr 11.3 per nm² at 3.57–4.10 Å", "structure": {"cell_A": [[6.902, 0.0, 0.0], [0.0, 12.807, 0.0], [0.0, 0.0, 44.8]], "symbols": "O O O Sr Sr O O Sr Si Si Sr O O Sr Sr O O O O O O Sr Sr O O Sr Si Si Sr O O Sr Sr O O O O O O Sr Sr O O Sr Si Si Sr O O Sr Sr O O O O O O Sr Sr O O Sr Si Si Sr O O Sr Sr O O O O O O Sr Sr O O Sr Si Si Sr O O Sr Sr O O O O O O Sr Sr O O Sr Si Si Sr O O Sr Sr O O O O O O Sr Sr O O Sr Si Si Sr O O Sr Sr O O O W W W W W W W W W W W W W W W W W W W W W W W W W W W W W W W W W W W W W W W W W W W W W W W W W W W W W W W W W W W W W W W W", "substrate_atoms": 126, "positions_from_the_learned_potential_A": [[4.91, 7.38, 6.69], [0.04, 10.2, 6.61], [1.44, 1.94, 6.8], [1.24, 4.51, 7.34], [4.88, 10.96, 7.09], [6.03, 0.42, 7.39], [2.39, 6.67, 7.36], [3.73, 1.69, 7.81], [0.07, 1.72, 7.67], [3.61, 7.8, 7.57], [0.26, 8.15, 7.46], [6.03, 3.08, 7.6], [3.04, 9.32, 7.58], [1.33, 11.63, 7.77], [4.84, 5.22, 8.08], [4.12, 7.47, 9.11], [3.43, 12.4, 8.78], [0.6, 1.48, 9.22], [2.82, 3.83, 9.02], [0.01, 5.54, 9.13], [5.65, 10.28, 9.41], [2.15, 6.47, 10.14], [5.64, 12.79, 10.13], [0.73, 8.53, 10.08], [4.46, 2.22, 10.35], [3.37, 9.83, 10.29], [3.46, 3.5, 10.51], [6.84, 9.91, 10.46], [6.85, 3.43, 10.61], [0.98, 11.16, 10.42], [4.25, 4.86, 10.91], [2.14, 0.49, 10.87], [5.6, 7.0, 10.91], [2.38, 3.06, 11.66], [3.45, 7.87, 11.81], [6.18, 9.65, 11.95], [4.18, 12.03, 11.97], [0.0, 1.0, 12.11], [1.08, 5.81, 12.27], [1.28, 8.33, 13.04], [4.73, 1.92, 13.04], [6.18, 3.95, 13.05], [2.38, 10.54, 13.34], [3.45, 5.43, 13.38], [0.0, 5.37, 13.42], [3.45, 11.77, 13.42], [0.0, 11.71, 13.46], [5.83, 6.59, 13.49], [2.73, 0.38, 13.79], [1.28, 2.4, 13.79], [4.73, 8.81, 13.79], [4.53, 11.32, 14.56], [3.45, 3.33, 14.72], [0.72, 5.11, 14.86], [2.73, 7.48, 14.88], [0.0, 9.26, 15.02], [5.83, 1.27, 15.18], [2.17, 10.19, 15.95], [5.62, 3.78, 15.95], [0.72, 12.21, 15.95], [4.53, 6.0, 16.25], [3.45, 0.89, 16.28], [3.45, 7.23, 16.32], [0.0, 0.82, 16.32], [0.0, 7.16, 16.36], [1.08, 2.05, 16.4], [4.18, 8.64, 16.69], [2.17, 4.26, 16.7], [5.62, 10.67, 16.7], [2.38, 6.78, 17.47], [3.45, 11.6, 17.62], [6.18, 0.56, 17.77], [4.18, 2.94, 17.79], [0.0, 4.72, 17.93], [1.08, 9.53, 18.08], [1.28, 12.05, 18.85], [4.73, 5.64, 18.85], [6.18, 7.67, 18.86], [2.38, 1.45, 19.16], [3.45, 9.15, 19.19], [0.0, 9.09, 19.23], [3.45, 2.68, 19.23], [0.0, 2.62, 19.27], [5.83, 10.31, 19.3], [2.73, 4.1, 19.6], [1.28, 6.12, 19.61], [4.73, 12.53, 19.61], [4.53, 2.24, 20.38], [3.45, 7.05, 20.53], [0.72, 8.83, 20.67], [2.73, 11.2, 20.69], [0.01, 0.23, 20.8], [5.73, 4.97, 21.28], [2.15, 1.12, 21.74], [5.59, 7.48, 21.79], [0.8, 3.22, 21.7], [4.46, 9.69, 22.17], [3.34, 4.57, 22.05], [3.46, 10.99, 22.15], [0.06, 4.55, 22.27], [6.88, 10.95, 22.1], [1.08, 5.82, 22.29], [4.25, 12.4, 22.43], [2.16, 8.08, 22.46], [5.64, 1.66, 22.44], [2.34, 10.71, 23.31], [3.49, 2.46, 23.71], [6.5, 4.2, 23.81], [3.82, 6.57, 23.53], [0.07, 8.38, 23.8], [0.7, 0.78, 23.63], [1.42, 2.78, 25.02], [4.96, 9.11, 24.77], [6.35, 11.38, 24.5], [2.6, 5.02, 25.43], [3.67, 0.02, 25.0], [0.06, 12.8, 24.89], [3.44, 6.39, 25.09], [0.34, 6.4, 25.14], [5.9, 1.1, 25.54], [2.58, 7.71, 25.54], [1.45, 10.03, 25.52], [4.81, 3.58, 25.5], [4.91, 6.3, 25.8], [4.18, 10.81, 26.13], [1.37, 12.57, 25.85], [3.03, 6.51, 38.19], [0.22, 6.11, 37.63], [1.45, 10.64, 37.61], [3.97, 9.38, 37.61], [6.5, 8.68, 37.03], [2.1, 4.96, 36.35], [4.74, 6.44, 36.3], [2.21, 8.07, 36.35], [3.01, 10.73, 35.52], [0.4, 10.2, 34.85], [4.78, 8.59, 34.83], [0.44, 7.02, 34.82], [3.01, 6.46, 34.11], [2.14, 9.12, 33.39], [4.73, 10.71, 33.39], [5.6, 5.91, 33.4], [6.47, 8.57, 32.67], [3.89, 8.02, 31.94], [1.32, 6.41, 31.92], [3.89, 4.82, 31.9], [3.01, 10.69, 31.21], [5.68, 6.98, 30.5], [1.27, 8.54, 30.52], [5.58, 10.11, 30.51], [3.05, 6.38, 29.82], [0.5, 5.8, 28.95], [1.29, 10.7, 29.07], [3.82, 9.06, 29.03], [6.56, 8.59, 28.23], [2.44, 4.66, 27.72], [4.88, 6.62, 27.83], [2.1, 7.7, 27.75], [6.48, 0.11, 38.19], [3.67, 12.52, 37.63], [4.91, 4.24, 37.61], [0.52, 2.98, 37.61], [3.05, 2.28, 37.03], [5.55, 11.36, 36.35], [1.28, 0.04, 36.3], [5.66, 1.66, 36.35], [6.46, 4.33, 35.52], [3.85, 3.8, 34.85], [1.33, 2.18, 34.83], [3.89, 0.62, 34.82], [6.46, 0.06, 34.11], [5.59, 2.71, 33.39], [1.28, 4.31, 33.39], [2.15, 12.31, 33.4], [3.02, 2.17, 32.66], [0.42, 1.64, 31.93], [4.76, 0.02, 31.93], [0.42, 11.24, 31.92], [6.48, 4.29, 31.16], [2.16, 0.58, 30.53], [4.72, 2.15, 30.48], [2.13, 3.68, 30.49], [6.45, 12.77, 29.77], [3.86, 12.24, 29.08], [4.79, 4.33, 29.04], [0.37, 2.65, 28.92], [3.05, 2.12, 28.22], [5.35, 10.88, 27.62], [1.36, 0.13, 27.83], [5.5, 1.26, 27.72]], "relaxed_positions_A": [[4.91, 7.38, 6.69], [0.04, 10.2, 6.61], [1.44, 1.94, 6.8], [1.24, 4.51, 7.34], [4.88, 10.96, 7.09], [6.03, 0.42, 7.39], [2.39, 6.67, 7.36], [3.73, 1.69, 7.81], [0.07, 1.72, 7.67], [3.61, 7.8, 7.57], [0.26, 8.15, 7.46], [6.03, 3.08, 7.6], [3.04, 9.32, 7.58], [1.33, 11.63, 7.77], [4.84, 5.22, 8.08], [4.12, 7.47, 9.11], [3.43, 12.4, 8.78], [0.6, 1.48, 9.22], [2.82, 3.83, 9.02], [0.01, 5.54, 9.13], [5.65, 10.28, 9.41], [2.15, 6.47, 10.14], [5.64, 12.79, 10.13], [0.73, 8.53, 10.08], [4.46, 2.22, 10.35], [3.37, 9.83, 10.29], [3.46, 3.5, 10.51], [6.84, 9.91, 10.46], [6.85, 3.43, 10.61], [0.98, 11.16, 10.42], [4.25, 4.86, 10.91], [2.14, 0.49, 10.87], [5.6, 7.0, 10.91], [2.38, 3.06, 11.66], [3.45, 7.87, 11.81], [6.18, 9.65, 11.95], [4.18, 12.03, 11.97], [0.0, 1.0, 12.11], [1.08, 5.81, 12.27], [1.28, 8.33, 13.04], [4.73, 1.92, 13.04], [6.18, 3.95, 13.05], [2.38, 10.54, 13.34], [3.45, 5.43, 13.38], [0.0, 5.37, 13.42], [3.45, 11.77, 13.42], [0.0, 11.71, 13.46], [5.83, 6.59, 13.49], [2.73, 0.38, 13.79], [1.28, 2.4, 13.79], [4.73, 8.81, 13.79], [4.53, 11.32, 14.56], [3.45, 3.33, 14.72], [0.72, 5.11, 14.86], [2.73, 7.48, 14.88], [0.0, 9.26, 15.02], [5.83, 1.27, 15.18], [2.17, 10.19, 15.95], [5.62, 3.78, 15.95], [0.72, 12.21, 15.95], [4.53, 6.0, 16.25], [3.45, 0.89, 16.28], [3.45, 7.23, 16.32], [0.0, 0.82, 16.32], [0.0, 7.16, 16.36], [1.08, 2.05, 16.4], [4.18, 8.64, 16.69], [2.17, 4.26, 16.7], [5.62, 10.67, 16.7], [2.38, 6.78, 17.47], [3.45, 11.6, 17.62], [6.18, 0.56, 17.77], [4.18, 2.94, 17.79], [0.0, 4.72, 17.93], [1.08, 9.53, 18.08], [1.28, 12.05, 18.85], [4.73, 5.64, 18.85], [6.18, 7.67, 18.86], [2.38, 1.45, 19.16], [3.45, 9.15, 19.19], [0.0, 9.09, 19.23], [3.45, 2.68, 19.23], [0.0, 2.62, 19.27], [5.83, 10.31, 19.3], [2.73, 4.1, 19.6], [1.28, 6.12, 19.61], [4.73, 12.53, 19.61], [4.53, 2.24, 20.38], [3.45, 7.05, 20.53], [0.72, 8.83, 20.67], [2.73, 11.2, 20.69], [0.01, 0.23, 20.75], [5.75, 4.96, 21.22], [2.16, 1.11, 21.75], [5.59, 7.47, 21.79], [0.8, 3.2, 21.67], [4.47, 9.69, 22.14], [3.35, 4.57, 22.07], [3.47, 10.98, 22.15], [0.06, 4.53, 22.24], [6.88, 10.94, 22.14], [1.08, 5.81, 22.27], [4.28, 12.38, 22.41], [2.17, 8.09, 22.49], [5.65, 1.67, 22.46], [2.36, 10.71, 23.31], [3.49, 2.46, 23.64], [6.47, 4.17, 23.77], [3.85, 6.56, 23.49], [0.06, 8.38, 23.73], [0.71, 0.75, 23.61], [1.45, 2.78, 25.01], [4.96, 9.09, 24.75], [6.35, 11.37, 24.52], [2.59, 5.0, 25.34], [3.68, -0.01, 24.95], [0.06, 12.8, 24.89], [3.44, 6.38, 25.06], [0.33, 6.39, 25.09], [5.9, 1.11, 25.51], [2.58, 7.72, 25.45], [1.47, 10.03, 25.58], [4.83, 3.56, 25.54], [4.91, 6.29, 25.76], [4.15, 10.78, 26.09], [1.37, 12.61, 25.86], [3.01, 6.55, 38.21], [0.21, 6.15, 37.65], [1.44, 10.68, 37.63], [3.96, 9.42, 37.63], [6.48, 8.72, 37.05], [2.09, 4.99, 36.37], [4.72, 6.48, 36.33], [2.2, 8.1, 36.37], [3.0, 10.77, 35.54], [0.39, 10.24, 34.87], [4.76, 8.63, 34.86], [0.43, 7.06, 34.84], [3.0, 6.5, 34.13], [2.13, 9.16, 33.41], [4.72, 10.75, 33.42], [5.59, 5.95, 33.43], [6.45, 8.6, 32.69], [3.87, 8.06, 31.96], [1.28, 6.43, 31.95], [3.87, 4.84, 31.94], [2.99, 10.7, 31.22], [5.64, 6.95, 30.52], [1.26, 8.54, 30.51], [5.58, 10.12, 30.53], [3.0, 6.38, 29.84], [0.48, 5.79, 28.96], [1.28, 10.7, 29.08], [3.82, 9.05, 29.03], [6.53, 8.52, 28.3], [2.44, 4.72, 27.65], [4.78, 6.63, 27.77], [2.09, 7.64, 27.73], [6.47, 0.15, 38.21], [3.66, 12.55, 37.65], [4.89, 4.27, 37.63], [0.51, 3.02, 37.63], [3.03, 2.32, 37.05], [5.54, 11.4, 36.37], [1.27, 0.08, 36.33], [5.65, 1.7, 36.37], [6.45, 4.36, 35.54], [3.84, 3.84, 34.87], [1.31, 2.22, 34.86], [3.88, 0.66, 34.84], [6.45, 0.1, 34.13], [5.58, 2.75, 33.41], [1.27, 4.35, 33.42], [2.14, 12.35, 33.43], [3.01, 2.2, 32.69], [0.4, 1.68, 31.96], [4.73, 0.03, 31.94], [0.4, 11.26, 31.95], [6.46, 4.3, 31.19], [2.13, 0.59, 30.56], [4.71, 2.16, 30.49], [2.11, 3.71, 30.5], [6.44, 12.77, 29.79], [3.85, 12.25, 29.09], [4.76, 4.34, 29.08], [0.33, 2.64, 28.95], [3.04, 2.17, 28.29], [5.26, 10.82, 27.61], [1.36, 0.19, 27.84], [5.45, 1.22, 27.74]], "largest_force_eV_per_A": 0.013}, "notes_on_the_results": {"warnings": ["Sr₃SiO₅'s bare levels, and so the dipole, are those of its partly filled plane, and may be far from a real surface's. So may the line-up, where the crystals hardly bond.", "Alone, the slab of Sr₃SiO₅ has rearranged, moving an atom of O by 1.3 Å. Its bare levels are that slab's, and the work is measured against it."]}, "run_times": ["structure search with the learned potential PET-MAD and D3 (190 atoms): 934 s on 16 vCPUs (Intel Xeon).", "r²SCAN+rVV10 potentials and edges of a bulk crystal in our DFT code (36 atoms): 10 s on 16 vCPUs (AMD EPYC).", "HSE06 band edges of a bulk crystal in our DFT code (36 atoms): 8 s on 60 vCPUs (AMD EPYC).", "r²SCAN+rVV10 relaxation of a slab in our DFT code, 7 runs (64 to 190 atoms): 78 to 910 s each on 16 vCPUs (AMD EPYC, Intel Xeon).", "r²SCAN+rVV10 single point of a slab in our DFT code, 3 runs (190 atoms): 414 to 692 s each on 60 vCPUs (Intel Xeon).", "r²SCAN+rVV10 single point of a slab in our DFT code, 4 runs (64 to 126 atoms): 91 to 427 s each on 16 vCPUs (AMD EPYC, Intel Xeon)."]}